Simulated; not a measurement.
{"formula": "BaYScO4", "space_group": "Pnma", "property": "Bader charges", "method": {"name": "r²SCAN, with Bader's analysis of the density", "program": "our DFT code", "known_error": "In our tests on over 100 crystals, our DFT code's and VASP's mean charges of an element differed by 0.01 e in the median, and by about 0.3 e at most, in perchlorates, where our DFT code's match a calculation with all the electrons."}, "notes": ["Sites are numbered by element in the order of the structure's list, and are given only where an element's atoms differ by 0.05 e or more.", "A Bader charge is not an oxidation state: in a salt it's usually smaller, and in an alloy it also counts how the atoms share the space.", "Our own script averages the atoms' charges, and gives any maximum of the density on a bond between two like atoms of a non-metal or metalloid to those atoms.", "The remaining notes are on the crystal's structure and ground state.", "The gap in r²SCAN is typically 20 to 30% too narrow, by our tests."], "values": {"mean_charges_e": {"Ba": 1.54, "Y": 2.19, "Sc": 2.03, "O": -1.44}, "charges_of_unlike_sites_e": {"Sc1": 2.0, "Sc2": 2.06, "O1": -1.46, "O2": -1.4, "O3": -1.46, "O4": -1.44, "O5": -1.44}, "mean_basin_volumes_Å3": {"Ba": 23.4, "Y": 12.4, "Sc": 8.5, "O": 14.5}}, "structure": {"cell": {"a": 13.51, "b": 5.786, "c": 10.472}, "sites": [["Ba", "4c", 0.0897, 0.25, 0.1081], ["Ba", "4c", 0.2874, 0.25, 0.8314], ["Y", "4c", 0.0822, 0.25, 0.4822], ["Y", "4c", 0.3576, 0.25, 0.1869], ["Sc", "4c", 0.0312, 0.25, 0.7811], ["Sc", "4c", 0.3074, 0.25, 0.4758], ["O", "4c", 0.2054, 0.25, 0.3129], ["O", "4c", 0.4079, 0.25, 0.6239], ["O", "8d", 0.0094, 0.0046, 0.6362], ["O", "8d", 0.1142, 0.5008, 0.8665], ["O", "8d", 0.212, 0.0054, 0.554]], "relaxed_in": "r²SCAN", "starting_structure": "a guess, made by putting other elements into another crystal's structure, and relaxing or resizing it with learned potentials"}, "ground_state": {"method": "r²SCAN", "program": "our DFT code", "energy_above_hull_meV_per_atom": 0, "magnetic_order": "none"}, "run_times": {"this_property": ["Our DFT code, r²SCAN single point with Bader charges (56 atoms, 60 k-points): 45 s on 16 vCPUs (AMD EPYC)."]}}